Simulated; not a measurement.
{"formula": "La4MnSe7", "space_group": "Cm", "property": "orbital make-up of the electronic states", "method": {"name": "r²SCAN+rVV10, with Löwdin's projections of the states", "program": "our DFT code", "known_error": "In our tests on 61 crystals, our DFT code and VASP agreed within 0.05 eV on a centre and 1 point on a share nine times in ten, but another choice of orbitals often changes a share by 10 to 60% of itself, and typically moves a centre by 0.1 eV, or by 0.3 for an early metal's d and 0.7 for a metal's p."}, "notes": ["Our DFT code projects the states on free atoms' orbitals, made orthogonal by Löwdin's method, and our own script averages over energy, so counts and shares are approximate.", "A shell's centre is the mean energy of the middle 80% of its filled states, over all its element's atoms, and its marks are the means around their 10% and 90% points. Its count includes its share of the bonds, so a formally empty shell has one too.", "Energies are from the valence-band top, and states are counted down to −12 eV, or −17 for La 5d and Se 4p. A shell may have gaps between its marks, so its centre is a mean and needn't be a level. Weight in a distant band can pull a mark far out, and the centre too.", "The shares of the highest filled and the lowest empty state are means over any states that are degenerate with them. Those within 0.3 eV can differ, since a flatter band nearby can outweigh that state.", "The rest of the states lies in shells that aren't named, such as most elements' outer s, or in no orbital, as between the atoms. Most metals' empty p shells aren't projected on, so their neighbours' counts and shares take in part of that weight.", "The d shell of La is wide enough to take in part of the neighbours' states, so its weight in the filled states can be too high.", "The f shell of La is empty in the free atom, so its count is mixed in from other states, and its weight in the filled states depends much on the projection.", "r²SCAN puts the empty f levels of La too low, so their share of the lowest empty states can be too high.", "These states are calculated without spin–orbit coupling, which would split Se 4p.", "The remaining notes are on the crystal's structure and ground state.", "Without a U, the gap in r²SCAN+rVV10 of a compound with moments on an open d shell can be several times too narrow.", "r²SCAN+rVV10 can choose the wrong magnetic order, or give one to a crystal that really has none."], "structure": {"cell": {"a": 13.618, "b": 4.175, "c": 12.253, "beta": 105.72}, "sites": [["La", "2a", 0, 0, 0], ["La", "2a", 0.1083, 0, 0.4507], ["La", "2a", 0.3104, 0, 0.2194], ["La", "2a", 0.6934, 0, 0.8046], ["Mn", "2a", 0.8775, 0, 0.5823], ["Se", "2a", 0.0307, 0, 0.7725], ["Se", "2a", 0.2762, 0, 0.6614], ["Se", "2a", 0.3365, 0, 0.962], ["Se", "2a", 0.4762, 0, 0.5039], ["Se", "2a", 0.6614, 0, 0.0636], ["Se", "2a", 0.7394, 0, 0.3757], ["Se", "2a", 0.9646, 0, 0.2251]], "relaxed_in": "r²SCAN+rVV10", "starting_structure": "a guess, made by putting other elements into another crystal's structure, and relaxing or resizing it with learned potentials"}, "values": {"filled_shells": {"La 5d": {"electrons_per_atom": 1.8, "centre_eV": null, "lower_mark_eV": null, "upper_mark_eV": -1.0}, "La 4f": {"electrons_per_atom": 0.2, "centre_eV": -1.36, "lower_mark_eV": -3.7, "upper_mark_eV": -0.4}, "Mn 3d": {"electrons_per_atom": 5.3, "centre_eV": -2.72, "lower_mark_eV": -3.5, "upper_mark_eV": -0.9}, "Se 4p": {"electrons_per_atom": 4.7, "centre_eV": -1.99, "lower_mark_eV": -3.5, "upper_mark_eV": -0.7}}, "shares_within_0.3_eV_of_the_valence_band_top_percent": {"Se 4p": 66, "Mn 3d": 19, "La 5d": 8, "La 4f": 3, "the rest": 4}, "shares_within_0.3_eV_of_the_conduction_band_bottom_percent": {"La 5d": 77, "Se 4p": 8, "La 4f": 7, "Mn 3d": 3, "the rest": 5}, "shares_of_the_highest_filled_state_percent": {"Se 4p": 63, "Mn 3d": 21, "La 5d": 10, "La 4f": 3, "the rest": 4}, "shares_of_the_lowest_empty_state_percent": {"La 5d": 78, "Se 4p": 8, "La 4f": 5, "Mn 3d": 4, "the rest": 5}}, "ground_state": {"method": "r²SCAN+rVV10", "program": "our DFT code", "energy_above_hull_meV_per_atom": 69, "magnetic_order": "antiferromagnetic"}, "notes_on_the_results": {"notes": ["Part of La 5d lies far down, among the s bands, which pull its lower mark down to −11.2 eV, and can pull its centre too, which comes out at −3.08 eV, so neither is given as a value."]}, "run_times": {"this_property": ["Our DFT code, r²SCAN+rVV10 single point with density of states (24 atoms, 48 k-points, 315-point k-mesh for the density of states, spin-polarised): 8.2 min on 16 vCPUs (AMD EPYC)."]}}